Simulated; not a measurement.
{"title": "Ordered monolayers of R–PO(OH)₂ (R = butyl) on bare Ag(111)", "method": "Plane-wave PAW DFT in VASP 6.6.1, at 0 K with no vibrations. rev-vdW-DF2 relaxed the structures, and r²SCAN+rVV10, optB88-vdW and BEEF-vdW are single points on those. The three vdW-DFs use VASP's recommended PAW datasets at 500 eV, and r²SCAN+rVV10 harder ones at 600 eV. The single points have real-space projectors, a dipole correction and on a metal a finer mesh of k-points than the relaxations. Smearing is Gaussian, of 0.15 eV on a metal and otherwise 0.03, and energies are extrapolated to none. At each density, rigid molecules with extended chains were packed from random starts, the learned potential PET-MAD-S with D3 relaxed and varied the best of those, and DFT relaxed the lowest few. The free molecule is the lowest of up to four conformers, with its chain extended.", "known_errors": "This kind of calculation missed our marks against measured monolayers, each of which was compared at its measured density, or else at the one with the lowest energy per molecule. For 33 layers the change of work function was off by 0.5 to 0.6 eV (69 to 87%, by the functional), mostly too negative, which is about as poor as guessing one value. Only 8 of those were measured from a clean face, and there rev-vdW-DF2 was off by 0.4 eV (56%). The tilts of 22 were off by 23° (109%), mostly too large. The thicknesses of 13 were off by 18%, and the densities of 18 by 19%, both mostly too small. The energies are unchecked. A second, harder search of 55 random layers found a packing over 0.1 eV lower for 3 of them, by up to 0.3 eV (16%). It moved their changes of work function, which depend strongly on the packing, by about 0.14 eV (12%) on average, and by up to 1.6 eV. Finer k-points moved 16 layers' energies by at most 0.02 eV (0.3% on average). The layer is a perfect crystal with at most three molecules in its cell, on a flat face. So small a cell can space the heads unevenly, which overstates a layer's crowding. A real layer has disordered chains, domains and pinholes, and may rebuild the face, as thiolates do on Cu, Ag and Au by binding adatoms. The search started from the stated form of the head, with acidic protons free to move, so another form may be lower. No barrier to forming the layer, or to its falling apart, was calculated. The energies leave out the entropy that a gas loses on binding, and any solvent, so they don't by themselves say which density forms. ", "face": {"name": "bare Ag(111)", "made": "The slab was cut from the bulk crystal, with 4 atomic layers. The lowest 2 are held at the bulk's places. It keeps the lattice constants of r²SCAN+rVV10, and was relaxed again in each layer's own cell."}, "molecule": {"formula": "C₄H₁₁O₃P", "smiles": "OP(=O)(O)CCCC", "R": "butyl"}, "equation": "R–PO(OH)₂ → RPO₃* + H₂", "notation": "* marks what is on the face, and a negative energy is downhill from the clean face and the gas. A tilt is from the face's normal, and the thickness runs from the clean face's highest atom to each molecule's highest, both other than H, and is averaged over the cell's molecules. The change of work function is that of the vacuum level over the face, against that under the slab.", "layers": [{"molecules_per_nm²": 4.63, "area_per_molecule_Å²": 21.6, "molecules_in_the_cell": 1, "k_points": "10×10", "energy_of_the_equation_per_molecule_eV": {"rev-vdW-DF2": 0.19, "r²SCAN+rVV10": -0.19, "optB88-vdW": -0.14, "BEEF-vdW": 0.61}, "energy_per_area_in_rev-vdW-DF2_eV_per_nm²": 0.9, "change_of_work_function_eV": {"rev-vdW-DF2": 0.42, "r²SCAN+rVV10": 0.68, "optB88-vdW": 0.48, "BEEF-vdW": 0.74}, "work_function_of_the_clean_slab_eV": {"rev-vdW-DF2": 4.77, "r²SCAN+rVV10": 4.53, "optB88-vdW": 4.78, "BEEF-vdW": 4.64}, "tilt_of_each_tail_degrees": [43], "thickness_Å": 6.8, "gauche_bonds_within_the_cell's_tails": 0, "each_molecule's_bonds_to_the_face_Å": ["O–Ag 2.30, O–Ag 2.33, O–Ag 2.34, O–Ag 2.39, O–Ag 2.40, O–Ag 2.46, O–Ag 2.55"], "packings_relaxed_with_the_potential": 61, "DFT's_other_packings_above_it_eV_per_molecule": [0.0, 0.01]}, {"molecules_per_nm²": 3.97, "area_per_molecule_Å²": 25.2, "molecules_in_the_cell": 2, "k_points": "4×9", "energy_of_the_equation_per_molecule_eV": {"rev-vdW-DF2": 0.04, "r²SCAN+rVV10": -0.31, "optB88-vdW": -0.27, "BEEF-vdW": 0.42}, "energy_per_area_in_rev-vdW-DF2_eV_per_nm²": 0.2, "change_of_work_function_eV": {"rev-vdW-DF2": 0.52, "r²SCAN+rVV10": 0.75, "optB88-vdW": 0.57, "BEEF-vdW": 0.83}, "work_function_of_the_clean_slab_eV": {"rev-vdW-DF2": 4.8, "r²SCAN+rVV10": 4.55, "optB88-vdW": 4.81, "BEEF-vdW": 4.67}, "tilt_of_each_tail_degrees": [61, 46], "thickness_Å": 6.2, "gauche_bonds_within_the_cell's_tails": 0, "each_molecule's_bonds_to_the_face_Å": ["O–Ag 2.24, O–Ag 2.29, O–Ag 2.31, O–Ag 2.31, O–Ag 2.40", "O–Ag 2.22, O–Ag 2.24, O–Ag 2.24, O–Ag 2.43, O–Ag 2.54"], "packings_relaxed_with_the_potential": 80, "DFT's_other_packings_above_it_eV_per_molecule": [0.0, 0.0]}, {"molecules_per_nm²": 3.47, "area_per_molecule_Å²": 28.8, "molecules_in_the_cell": 1, "k_points": "8×8", "energy_of_the_equation_per_molecule_eV": {"rev-vdW-DF2": -0.16, "r²SCAN+rVV10": -0.5, "optB88-vdW": -0.49, "BEEF-vdW": -0.02}, "energy_per_area_in_rev-vdW-DF2_eV_per_nm²": -0.5, "change_of_work_function_eV": {"rev-vdW-DF2": 0.07, "r²SCAN+rVV10": 0.23, "optB88-vdW": 0.09, "BEEF-vdW": 0.37}, "work_function_of_the_clean_slab_eV": {"rev-vdW-DF2": 4.76, "r²SCAN+rVV10": 4.51, "optB88-vdW": 4.77, "BEEF-vdW": 4.63}, "tilt_of_each_tail_degrees": [44], "thickness_Å": 6.9, "gauche_bonds_within_the_cell's_tails": 0, "each_molecule's_bonds_to_the_face_Å": ["O–Ag 2.26, O–Ag 2.27, O–Ag 2.29, O–Ag 2.42, O–Ag 2.44, O–Ag 2.46"], "packings_relaxed_with_the_potential": 77, "DFT's_other_packings_above_it_eV_per_molecule": [0.03, 0.03]}], "between_the_densities": {"molecules_per_nm²_with_the_lowest_energy_per_molecule": {"rev-vdW-DF2": 3.47, "r²SCAN+rVV10": 3.47, "optB88-vdW": 3.47, "BEEF-vdW": 3.47}, "one_density_is_within_0.05_eV_of_the_lowest_in_every_method": true, "energy_of_each_added_molecule_eV": {"from 3.47 to 3.97 per nm²": {"rev-vdW-DF2": 1.4, "r²SCAN+rVV10": 1.0, "optB88-vdW": 1.3, "BEEF-vdW": 3.5}, "from 3.97 to 4.63 per nm²": {"rev-vdW-DF2": 1.1, "r²SCAN+rVV10": 0.5, "optB88-vdW": 0.6, "BEEF-vdW": 1.7}}, "note": "An added molecule's energy is a small difference between two layers, which magnifies their errors several times."}, "structure_of_one_layer": {"molecules_per_nm²": 3.47, "cell_Å": [[2.883, 4.993, 0.0], [-2.883, 4.993, 0.0], [0.0, 0.0, 36.0]], "atoms_Å": ["Ag -1.44 4.16 1.00 held", "Ag 0.00 3.33 3.35 held", "Ag 1.44 2.50 5.67", "Ag 0.03 6.64 7.99", "Ag 0.00 1.66 1.00 held", "Ag -1.44 5.82 3.35 held", "Ag -0.03 4.99 5.74", "Ag 1.46 4.19 7.98", "Ag 0.00 6.66 1.00 held", "Ag 1.44 5.82 3.35 held", "Ag 2.90 4.97 5.73", "Ag -1.42 4.15 8.81", "Ag 1.44 4.16 1.00 held", "Ag 0.00 8.32 3.35 held", "Ag 1.45 7.51 5.73", "Ag -0.02 1.67 7.97", "O 2.97 2.59 10.08", "P 1.48 2.48 10.52", "O 0.83 1.16 9.99", "O 0.66 3.73 10.06", "C 1.41 2.41 12.33", "C -0.02 2.21 12.86", "C -0.05 2.06 14.38", "C -1.46 1.85 14.92", "H 1.85 3.35 12.71", "H 2.07 1.58 12.63", "H -0.46 1.32 12.38", "H -0.65 3.06 12.55", "H 0.59 1.21 14.67", "H 0.40 2.95 14.85", "H -2.11 2.71 14.67", "H -1.47 1.73 16.01", "H -1.93 0.95 14.48"]}, "run_times": ["rev-vdW-DF2 relaxation of a molecule in VASP, with the learned potential PET-MAD-S choosing the steps, 4 runs (19 atoms): 325 to 1,616 s each on 32 vCPUs (AMD EPYC).", "single points of a molecule in VASP, in rev-vdW-DF2, optB88-vdW, BEEF-vdW (19 atoms): 177 s on 32 vCPUs (Intel Xeon).", "single points of a molecule in VASP, in r²SCAN+rVV10 (19 atoms): 283 s on 32 vCPUs (AMD EPYC).", "rev-vdW-DF2 relaxation of a molecule in VASP, with the learned potential PET-MAD-S choosing the steps (2 atoms): 160 s on 8 vCPUs (AMD EPYC).", "single points of a molecule in VASP, in rev-vdW-DF2, optB88-vdW, BEEF-vdW (2 atoms): 206 s on 8 vCPUs (AMD EPYC).", "single points of a molecule in VASP, in r²SCAN+rVV10 (2 atoms): 183 s on 8 vCPUs (AMD EPYC).", "search over packings with the learned potential PET-MAD-S and D3, 2 runs (29 to 33 atoms): 151 to 161 s each on 16 vCPUs (AMD EPYC).", "rev-vdW-DF2 relaxation in VASP, with the learned potential PET-MAD-S choosing the steps, 12 runs (12 to 33 atoms): 238 to 1,508 s each on 16 vCPUs (AMD EPYC).", "single points in VASP, in rev-vdW-DF2, optB88-vdW, BEEF-vdW, 5 runs (12 to 33 atoms): 950 to 2,158 s each on 16 vCPUs (AMD EPYC).", "single points in VASP, in r²SCAN+rVV10, 6 runs (12 to 62 atoms): 1,745 to 3,174 s each on 32 vCPUs (AMD EPYC).", "single points in VASP, in rev-vdW-DF2, with spin, 2 runs (29 to 33 atoms): 658 to 782 s each on 16 vCPUs (AMD EPYC).", "search over packings with the learned potential PET-MAD-S and D3 (62 atoms): 370 s on 32 vCPUs (AMD EPYC).", "rev-vdW-DF2 relaxation in VASP, with the learned potential PET-MAD-S choosing the steps, 3 runs (62 atoms): 1,583 to 2,196 s each on 32 vCPUs (AMD EPYC, Intel Xeon).", "single points in VASP, in rev-vdW-DF2, optB88-vdW, BEEF-vdW (62 atoms): 1,407 s on 32 vCPUs (AMD EPYC).", "single points in VASP, in rev-vdW-DF2, with spin (62 atoms): 573 s on 32 vCPUs (AMD EPYC)."]}